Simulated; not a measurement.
{"title": "A molecule breaks one of a surface atom's bonds (the etchant: H₂O; the proton's relay: H₂O; the surface: amorphous Si₃N₄ with 4.3 NH₂ and 4.3 NH per nm²; the site: 2; the bond: to *N (a back bond); the atom's end groups: (OH)₃; the atom's bonds to the solid: 1; the earlier steps: 2 × H₂O)", "sort": "a molecule breaks one of a surface atom's bonds", "series": [{"series": "A molecule breaks one of a surface atom's bonds (the etchant: H₂O; the surface: amorphous Si₃N₄ with 4.3 NH₂ and 4.3 NH per nm²; the site: 2; the bond: to *N (a back bond); the atom's end groups: (OH)₃; the atom's bonds to the solid: 1; the earlier steps: 2 × H₂O)", "what_changes": "the proton's relay", "here": "H₂O"}, {"series": "A molecule breaks one of a surface atom's bonds (the etchant: H₂O; the proton's relay: H₂O; the atom's end groups: (OH)₃; the atom's bonds to the solid: 1; the earlier steps: 2 × H₂O; the kind of bond: one to the solid)", "what_changes": "the surface and its site", "here": "amorphous Si₃N₄ with 4.3 NH₂ and 4.3 NH per nm²; site 2; (*N)Si(OH)₃; bond to *N (a back bond)"}, {"series": "A molecule breaks one of a surface atom's bonds (the etchant: H₂O; the proton's relay: H₂O; the surface: amorphous Si₃N₄ with 4.3 NH₂ and 4.3 NH per nm²; the site: 2; the atom's end groups at first: (OH); the kind of bond: one to the solid; the earlier steps' gas: H₂O)", "what_changes": "the number of earlier steps on that atom, and where an atom has unlike bonds the one that breaks", "here": "2, (*N)Si(OH)₃, bond to *N (a back bond)"}], "method": "The structures were to be converged with r²SCAN+rVV10 on a slab, in VASP 6.6.1, after any search for them with a learned potential.", "no_result": "The step wasn't searched, since the product of the earlier step (*N)₂(*NH)Si(OH) + H₂O(g) → (*N)₂Si(OH)₂···*NH₂ rearranged as it relaxed. ", "run_times": ["relaxations with the learned potential PET-MAD and D3(BJ) (104 atoms): 99 s on 8 vCPUs (AMD EPYC).", "r²SCAN+rVV10 relaxation in VASP, with the learned potential PET-MAD choosing the steps, 6 runs (104 to 107 atoms): 187 to 306 s each on 32 vCPUs (AMD EPYC).", "r²SCAN+rVV10 single point in VASP, after a rough start in RPBE, 6 runs (104 to 107 atoms): 173 to 243 s each on 32 vCPUs (AMD EPYC).", "search for the lowest product with the learned potential PET-MAD and D3(BJ), 3 runs (107 atoms): 233 to 901 s each on 16 vCPUs (AMD EPYC, Intel Xeon).", "r²SCAN+rVV10 relaxation of a molecule in VASP, with the learned potential PET-MAD choosing the steps (3 atoms): 79 s on 8 vCPUs (AMD EPYC).", "r²SCAN+rVV10 single point of a molecule in VASP, after a rough start in RPBE (3 atoms): 91 s on 8 vCPUs (AMD EPYC)."]}